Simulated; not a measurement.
{"formula": "CeEu2Si4", "space_group": "Immm", "property": "magnetic ground state among collinear orders", "method": {"name": "r²SCAN", "program": "dft", "known_error": "On compounds of Ce, Yb and the actinides in our tests, it told rightly whether a magnet has a net moment or is an antiferromagnet in 29 of 41, and gave moments to 30 of 43 that have no magnetic order. Its competing phases and elements may have used any of our builds. Put on one zero, their energies agreed within 0.13 meV per atom in nine of ten, but about one magnetic run in fifty ended in another state."}, "notes": ["The moments are spins alone, and a site's is that within a sphere whose radius is about 0.4 of its atom's shortest bond.", "A label such as Si2 counts that element's sites, in the structure's order.", "The polarisation is averaged over about 0.1 eV.", "Eu's filled 4f levels lie too high, and can add states of one spin at the Fermi level, so the polarisation may be far too large.", "r²SCAN leaves the 4f electron of trivalent Ce at the Fermi level, which can make an insulator a metal. A partly filled 4f shell has several states in r²SCAN, and a calculation can end in one that is up to 0.1 eV per atom above the lowest. r²SCAN puts Eu's filled 4f levels too high, which narrows the gap of a compound of divalent Eu or closes it, and its volume can be 5% too small.", "r²SCAN can give a metal moments that are too large, or that the real one lacks, and can choose the wrong order.", "The moment on Ce is the spin alone, without the orbital moment, which opposes the spin and is usually larger."], "caution": "Some of these results are doubtful; see the notes after them.", "structure": {"cell": {"a": 3.928, "b": 4.44, "c": 18.189}, "sites": [["Ce", "2a", 0, 0, 0], ["Eu", "4j", 0.5, 0, 0.185], ["Si", "4i", 0, 0, 0.4355], ["Si", "4j", 0.5, 0, 0.3617]], "relaxed_in": "r²SCAN", "starting_structure": "a guess, made by putting other elements into another crystal's structure, and relaxing or resizing it with learned potentials"}, "values": {"magnetic_order": "ferrimagnetic", "kind_of_order_is_decided_in_this_method": true, "net_moment_μB_per_formula_unit": 13.58, "magnetisation_T": 1.0, "site_moments_μB": {"Ce": -0.89, "Eu": 6.82, "Si2": -0.03}, "list_of_orders": [{"order": "the ground state's order (spins opposed in none of the Eu–Eu pairs at 3.79 Å, all of the Ce–Eu pairs at 3.90 Å and all at 6.14 Å)", "energy_meV_per_magnetic_atom": 0}, {"order": "spins opposed in half of the Eu–Eu pairs at 3.79 Å, all of the Ce–Eu pairs at 3.90 Å and half at 6.14 Å", "energy_meV_per_magnetic_atom": 28}, {"order": "spins opposed in half of the Eu–Eu pairs at 3.79 Å, half of the Ce–Eu pairs at 3.90 Å and none at 6.14 Å", "energy_meV_per_magnetic_atom": 35}, {"order": "spins opposed in all of the Eu–Eu pairs at 3.79 Å, all of the Ce–Eu pairs at 3.90 Å and none at 6.14 Å", "energy_meV_per_magnetic_atom": 45}]}, "ground_state": {"method": "r²SCAN", "program": "dft", "energy_above_hull_meV_per_atom": 0}, "notes_on_the_results": {"notes": ["By their coarse meshes of k-points, the list's energies can be several meV off.", "Spins are parallel out to 3.79 Å, and opposed in all of the Ce–Eu pairs at 3.90 Å and in none of the Ce–Ce pairs at 3.93 Å.", "This is the lowest state found from 11 collinear starts. The list's distances and energies, per Ce or Eu atom, are from rougher runs with fewer k-points, on the structure relaxed from parallel spins. Some spins of a parallel start turned over by themselves, so there is no relaxed parallel state to compare with. The list leaves out further states, from +37 up."]}}